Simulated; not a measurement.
{"property": "how strain changes a point defect's energies", "host": "wurtzite GaN", "formula": "GaN", "defect": "Li on a site of Ga paired with Mg on a site of Ga", "symbol": "Li_Ga–Mg_Ga", "method": "Plane-wave PAW DFT, in a supercell of 300 sites with one k-point at Γ, Gaussian smearing of 0.01 eV and no symmetry, at 0 K and without vibrations, dispersion or spin–orbit coupling. Each charge starts from its own lowest site, structure and spin, which a search of many sites, rebonded shapes and random moves had found in r²SCAN and HSE06, without strain and with an older build. HSE06 relaxed the atoms to 0.005 eV/Å without strain, and to 0.01 at each strain of the series. DD-r²SCAN and r²SCAN each moved the atoms again, without strain. Each method has its own lattice and elastic constants, and its cutoff's middle is 510 eV in HSE06, 570 eV in DD-r²SCAN and 570 eV in r²SCAN. DD-r²SCAN is a dielectric-dependent global hybrid on r²SCAN, whose 18.4% of exact exchange is the inverse of r²SCAN's optical permittivity. G₀W₀ gives only the slope of the host's gap, on r²SCAN's orbitals and lattice and among 6×6×2 k-points, and warned that its gap or screening isn't converged. Each relaxed cell was searched for lower electronic states, with an open shell's net spin held. A strained one starts from the unstrained structure and magnetic order, so another form may come lower under strain. Dipoles come from the stress less the perfect supercell's, averaged over the defect's own symmetry. Charged formation energies have Kumagai and Oba's correction, with r²SCAN's static permittivity and its slope in the strain. Their dipoles take the band edge's own slope, in place of the program's estimated offset.", "known_error": "Against measurements, and as a share of their mean size, HSE06 missed the volumes of 12 dopants in Si, Ge, GaAs and diamond by 20% on average, the pressure shifts of 16 levels in Si, Ge, GaAs and InP by 19%, and the traceless dipoles of 6 defects in Si and diamond by 26%, with every clear sign right. Most of those levels' shifts are largely the band's own. No other host was checked, and so no oxide or nitride.", "definitions": "Strain and stress are positive in tension. The conventional cell's a lies along x and its b in the plane of x and y, and tensors are listed as xx, yy, zz, yz, xz and xy. The elastic dipole is minus the formation energy's slope in the strain, with the atoms' chemical potentials fixed. The relaxation volume is that energy's slope in the pressure, where 1 Å³ is 6.24 meV/GPa. It's the crystal's change of volume at a fixed number of sites. An atom's listed neighbours are only its nearest, and may leave out bonds that are over about a tenth longer. A charged defect's values depend on where its electrons go, and have the Fermi level tied to the valence band's top unless they name the conduction band. Where a strain splits either edge, dipoles and slopes take its mean, while the series takes the highest valence state and the lowest conduction one. Under biaxial strain the crystal is a film on the named plane with a free face, and under uniaxial stress a bar along the named direction with free sides, both by linear elasticity. Slopes are for the printed orientation under each equivalent plane or direction. The series takes at each sign the one that lowers the energy most, as if the defect could turn. Each charge is oriented and turned by itself, so the difference of two charges' printed slopes needn't be a level's. The values hold only for the printed form and its copies under the host's symmetry. Any form on an unlike site or along an unlike bond (basal instead of along c, or the reverse) wasn't strained, though it can lie close in energy and have slopes of the other sign.", "notes": ["At the charge -2: In the search this pair lay above its separated parts at every Fermi level, so it isn't bound, and would last only while they can't move.", "At the charge -3: In the search this pair lay above its separated parts at every Fermi level, so it isn't bound, and would last only while they can't move.", "By the search it can also take the charge 0 and +1, at which it wasn't strained."], "host_crystal": {"space_group": "P6_3mc", "a_b_c_Å": {"HSE06": [3.185, 3.185, 5.178], "DD-r²SCAN": [3.171, 3.171, 5.157], "r²SCAN": [3.184, 3.184, 5.184]}, "volume_per_atom_Å3": {"HSE06": 11.37, "DD-r²SCAN": 11.23, "r²SCAN": 11.38}, "bulk_modulus_GPa": {"HSE06": 199, "DD-r²SCAN": 209, "r²SCAN": 196}, "elastic_constants_in_HSE06_GPa": {"C11": 368, "C12": 134, "C13": 96, "C33": 402, "C44": 101, "C66": 117}, "band_gap_eV": {"HSE06": 3.22, "DD-r²SCAN": 3.81, "r²SCAN": 2.37}, "gap_under_pressure_meV_per_GPa": {"HSE06": 38.6, "DD-r²SCAN": 37.6, "r²SCAN": 35.7, "G₀W₀": 46.2}, "dipole_to_add_per_unit_charge_for_the_conduction_band_in_HSE06_eV": [5.9, 5.9, 11.2, 0.0, 0.0, 0.0]}, "states": [{"charge": -1, "net_spin_μB": 2, "structure_in_HSE06": {"point_group_within_0.04_Å": "m", "in_words": "One Mg has 4 N at 2.02 to 2.05 Å, and lies on a site of Ga, which in the perfect crystal has 4 neighbours at a mean 1.95 Å. One Li has 2 N at 1.93 Å and 2 N at 2.19 to 2.27 Å, and lies on a site of Ga, which in the perfect crystal has 4 neighbours at a mean 1.95 Å. The largest moments, in μB, are 0.72 on N and 0.69 on N.", "nearest_atoms_Å": ["Mg -0.87 0.50 1.32", "Li 0.87 -0.50 -1.32", "N 2.42 0.52 -1.87", "N 0.76 -2.35 -1.87", "N -2.50 -0.51 0.69", "N -0.81 2.42 0.69", "N 0.85 -0.49 0.88", "N -0.81 0.47 3.37", "N -1.02 0.59 -1.93"]}, "Bader_charges_and_volumes_in_HSE06": "Mg +1.69 e and 5.0 Å³; Li +0.88 e and 3.2 Å³; the perfect host's Ga +1.69 e and 9.1 Å³; the perfect host's N -1.69 e and 13.7 Å³", "elastic_dipole_eV": {"HSE06": [7.6, 9.1, 7.1, -0.7, 1.1, 1.3], "DD-r²SCAN": [7.8, 9.4, 7.3, -0.7, 1.2, 1.3], "r²SCAN": [5.3, 7.3, 5.2, -0.5, 0.9, 1.8]}, "relaxation_volume_Å3": {"HSE06": 6.4, "DD-r²SCAN": 6.3, "r²SCAN": 4.8}, "relaxation_volume_with_the_Fermi_level_at_the_conduction_band_Å3": {"HSE06": 0.2, "DD-r²SCAN": 0.2, "r²SCAN": -0.9}, "slopes_of_the_formation_energy": {"meV_per_%_of_biaxial_strain": {"(0 0 1)": {"HSE06": -132, "DD-r²SCAN": -136, "r²SCAN": -102}}, "meV_per_%_of_strain_under_uniaxial_stress": {"[1 0 0], [0 1 0]": {"HSE06": -35, "DD-r²SCAN": -36, "r²SCAN": -21}, "[1 1 0]": {"HSE06": -65, "DD-r²SCAN": -67, "r²SCAN": -62}}}}, {"charge": -2, "net_spin_μB": 1, "structure_in_HSE06": {"point_group_within_0.04_Å": "m", "in_words": "One Mg has 4 N at 2.02 to 2.08 Å, and lies on a site of Ga, which in the perfect crystal has 4 neighbours at a mean 1.95 Å. One Li has 3 N at 1.97 to 1.98 Å and 1 N at 2.34 Å, and lies 0.19 Å from a site of Ga, which in the perfect crystal has 4 neighbours at a mean 1.95 Å. The largest moments, in μB, are 0.72 on N.", "nearest_atoms_Å": ["Mg -0.81 0.47 1.35", "Li 0.81 -0.47 -1.35", "N -0.85 0.49 -1.80", "N 2.49 0.48 -1.81", "N 0.83 -2.40 -1.81", "N -2.45 -0.53 0.75", "N -0.77 2.39 0.75", "N 0.92 -0.53 0.98", "N -0.76 0.44 3.43"]}, "Bader_charges_and_volumes_in_HSE06": "Mg +1.69 e and 5.0 Å³; Li +0.87 e and 3.0 Å³", "elastic_dipole_eV": {"HSE06": [7.6, 7.4, 6.7, -0.5, 0.9, -0.1], "DD-r²SCAN": [7.7, 7.6, 6.7, -0.5, 0.9, -0.1], "r²SCAN": [6.5, 6.4, 5.4, -0.6, 1.0, -0.1]}, "relaxation_volume_Å3": {"HSE06": 5.8, "DD-r²SCAN": 5.6, "r²SCAN": 5.0}, "relaxation_volume_with_the_Fermi_level_at_the_conduction_band_Å3": {"HSE06": -6.6, "DD-r²SCAN": -6.4, "r²SCAN": -6.4}, "slopes_of_the_formation_energy": {"meV_per_%_of_biaxial_strain": {"(0 0 1)": {"HSE06": -118, "DD-r²SCAN": -121, "r²SCAN": -104}}, "meV_per_%_of_strain_under_uniaxial_stress": {"[1 0 0], [0 1 0]": {"HSE06": -41, "DD-r²SCAN": -41, "r²SCAN": -36}, "[1 1 0]": {"HSE06": -38, "DD-r²SCAN": -39, "r²SCAN": -33}}}}, {"charge": -3, "net_spin_μB": 0, "structure_in_HSE06": {"point_group_within_0.1_Å": "m", "in_words": "One Mg has 4 N at 1.97 to 2.09 Å, and lies on a site of Ga, which in the perfect crystal has 4 neighbours at a mean 1.95 Å. One Li has 4 N at 1.99 to 2.06 Å, and lies on a site of Ga, which in the perfect crystal has 4 neighbours at a mean 1.95 Å.", "nearest_atoms_Å": ["Mg -0.79 0.46 1.26", "Li 0.79 -0.46 -1.26", "N 0.85 -0.49 0.74", "N 2.46 0.52 -1.94", "N -2.50 -0.50 0.65", "N -0.82 2.41 0.65", "N 0.78 -2.39 -1.94", "N -0.90 0.52 -1.93", "N -0.82 0.48 3.35"]}, "Bader_charges_and_volumes_in_HSE06": "Mg +1.69 e and 5.0 Å³; Li +0.87 e and 3.0 Å³", "elastic_dipole_eV": {"HSE06": [6.3, 6.1, 10.6, -0.2, 0.4, -0.2], "DD-r²SCAN": [6.3, 6.1, 10.9, -0.2, 0.4, -0.2], "r²SCAN": [5.0, 4.8, 10.1, -0.2, 0.4, -0.2]}, "relaxation_volume_Å3": {"HSE06": 6.2, "DD-r²SCAN": 6.0, "r²SCAN": 5.4}, "relaxation_volume_with_the_Fermi_level_at_the_conduction_band_Å3": {"HSE06": -12.4, "DD-r²SCAN": -12.1, "r²SCAN": -11.7}, "slopes_of_the_formation_energy": {"meV_per_%_of_biaxial_strain": {"(0 0 1)": {"HSE06": -73, "DD-r²SCAN": -72, "r²SCAN": -51}}, "meV_per_%_of_strain_under_uniaxial_stress": {"[1 0 0], [0 1 0]": {"HSE06": -26, "DD-r²SCAN": -26, "r²SCAN": -19}, "[1 1 0]": {"HSE06": -22, "DD-r²SCAN": -21, "r²SCAN": -14}}}}], "levels": [{"transition": "(-1/-2)", "above_the_valence_band_eV": {"HSE06": 1.04, "DD-r²SCAN": 1.31, "r²SCAN": 0.66}, "growth_of_its_distance_from_the_valence_band_meV_per_GPa": {"HSE06": -3, "DD-r²SCAN": -4, "r²SCAN": 1}, "growth_of_its_distance_from_the_conduction_band_meV_per_GPa": {"HSE06": 42, "DD-r²SCAN": 42, "r²SCAN": 35}}, {"transition": "(-2/-3)", "above_the_valence_band_eV": {"HSE06": 1.99, "DD-r²SCAN": 2.29, "r²SCAN": 1.47}, "growth_of_its_distance_from_the_valence_band_meV_per_GPa": {"HSE06": 2, "DD-r²SCAN": 2, "r²SCAN": 3}, "growth_of_its_distance_from_the_conduction_band_meV_per_GPa": {"HSE06": 36, "DD-r²SCAN": 35, "r²SCAN": 33}}], "agreement_of_the_methods": "Each of the defect's volumes and slopes has 3 methods. Of the 17 that aren't close to zero, they differ on the sign of 1 (the volume of the charge -1 at the conduction band), and their range is a median 15% of the largest size.", "series_in_HSE06": {"hydrostatic_pressure": {"volume_change_%": [-1.5, 0.0, 1.5], "pressure_GPa": [3.09, 0.0, -2.88], "band_gap_eV": [3.341, 3.225, 3.11], "charge_-1": {"change_in_formation_energy_meV": [113, 0, -125], "mean_distance_from_Mg_to_its_4_nearest_N_Å": [2.02, 2.032, 2.045], "mean_distance_from_Li_to_its_2_nearest_N_Å": [1.921, 1.932, 1.942]}, "charge_-2": {"change_in_formation_energy_meV": [102, 0, -114], "mean_distance_from_Mg_to_its_4_nearest_N_Å": [2.022, 2.034, 2.046], "mean_distance_from_Li_to_its_3_nearest_N_Å": [1.961, 1.977, 1.993]}, "charge_-3": {"change_in_formation_energy_meV": [108, 0, -120], "mean_distance_from_Mg_to_its_4_nearest_N_Å": [2.026, 2.038, 2.051], "mean_distance_from_Li_to_its_4_nearest_N_Å": [2.019, 2.04, 2.061]}, "(-1/-2)_above_the_valence_band_eV": [1.033, 1.044, 1.055], "(-2/-3)_above_the_valence_band_eV": [1.995, 1.99, 1.984]}, "biaxial_strain_on_(0 0 1)": {"strain_%": [-2.0, -1.0, 0.0, 1.0, 2.0], "stress_GPa": [-9.77, -4.71, 0.0, 4.37, 8.4], "volume_change_per_unit_strain": 1.52, "band_gap_eV": [3.321, 3.282, 3.225, 3.094, 2.944], "rise_of_the_valence_top_beyond_its_mean_slope_meV": [15, 4, 0, 62, 137], "charge_-1": {"change_in_formation_energy_meV": [196, 116, 0, -207, -450], "mean_distance_from_Mg_to_its_4_nearest_N_Å": [2.003, 2.017, 2.032, 2.048, 2.063], "mean_distance_from_Li_to_its_2_nearest_N_Å": [1.906, 1.919, 1.932, 1.946, 1.96]}, "charge_-2": {"change_in_formation_energy_meV": [170, 101, 0, -249, -540], "mean_distance_from_Mg_to_its_4_nearest_N_Å": [2.005, 2.019, 2.034, 2.049, 2.065], "mean_distance_from_Li_to_its_3_nearest_N_Å": [1.93, 1.953, 1.977, 2.003, 2.03]}, "charge_-3": {"change_in_formation_energy_meV": [52, 49, 0, -270, -601], "mean_distance_from_Mg_to_its_4_nearest_N_Å": [2.011, 2.024, 2.038, 2.052, 2.067], "mean_distance_from_Li_to_its_4_nearest_N_Å": [1.994, 2.017, 2.04, 2.064, 2.088]}, "(-1/-2)_above_the_valence_band_eV": [1.018, 1.03, 1.044, 1.002, 0.953], "(-2/-3)_above_the_valence_band_eV": [1.873, 1.938, 1.99, 1.969, 1.929]}, "uniaxial_stress_along_[1 0 0]_unless_another_is_named": {"strain_%": [-1.0, 0.0, 1.0], "stress_GPa": [-3.15, 0.0, 3.02], "volume_change_per_unit_strain": 0.52, "band_gap_eV": [3.206, 3.225, 3.166], "rise_of_the_valence_top_beyond_its_mean_slope_meV": [39, 0, 36], "charge_-1": {"direction": ["[1 0 0]", null, "[1 1 0]"], "change_in_formation_energy_meV": [-12, 0, -104], "mean_distance_from_Mg_to_its_4_nearest_N_Å": [2.027, 2.032, 2.037], "mean_distance_from_Li_to_its_2_nearest_N_Å": [1.93, 1.932, 1.942]}, "charge_-2": {"direction": ["[1 1 0]", null, "[1 0 0]"], "change_in_formation_energy_meV": [-44, 0, -116], "mean_distance_from_Mg_to_its_4_nearest_N_Å": [2.029, 2.034, 2.039], "mean_distance_from_Li_to_its_3_nearest_N_Å": [1.969, 1.977, 1.986]}, "charge_-3": {"direction": ["[1 1 0]", null, "[1 0 0]"], "change_in_formation_energy_meV": [-100, 0, -138], "mean_distance_from_Mg_to_its_4_nearest_N_Å": [2.033, 2.038, 2.043], "mean_distance_from_Li_to_its_4_nearest_N_Å": [2.032, 2.04, 2.048]}, "(-1/-2)_above_the_valence_band_eV": [1.012, 1.044, 1.032], "(-2/-3)_above_the_valence_band_eV": [1.934, 1.99, 1.968]}}, "run_times": ["HSE06 relaxation and search for lower states of the perfect supercell, in the DFT code (300 atoms): 44 s on one H100.", "HSE06 relaxation and search for lower states, in the DFT code, 3 runs (300 atoms): 51 to 63 s each on one H100.", "HSE06 relaxations and searches for lower states under strain of the perfect supercell, in the DFT code, 4 runs (300 atoms): 83 to 145 s each on one H200.", "HSE06 relaxations and searches for lower states under strain, in the DFT code, 3 runs (300 atoms): 360 to 380 s each on one H100.", "DD-r²SCAN relaxation and search for lower states of the perfect supercell, in the DFT code (300 atoms): 58 s on one H200.", "DD-r²SCAN relaxation and search for lower states, in the DFT code, 3 runs (300 atoms): 67 to 79 s each on one H100.", "r²SCAN relaxation and search for lower states of the perfect supercell, in the DFT code (300 atoms): 103 s on 32 vCPUs (AMD EPYC).", "r²SCAN relaxation and search for lower states, in the DFT code, 3 runs (300 atoms): 148 to 388 s each on 32 vCPUs (AMD EPYC 9755)."]}